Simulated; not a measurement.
{"series": "Cu clusters on Si₀.₅Ge₀.₅(100)-(2×1), with one H on each dimer atom", "what_changes": "the number of atoms", "about": "These values are gathered from the members' own records, and the series may have further members that aren't given here. A pair of members is compared in the methods that have both. The methods disagree on it if two put it in opposite orders, each by more than any stated margin, and it's otherwise too close to tell if one is within that margin. Signs are counted likewise. A percentage is null where the mean size is within the margin. Agreement between methods doesn't show that they're right.", "quantities": [{"quantity": "heaped less flat, for the whole cluster (positive if flat is lower), in eV", "methods_and_checks": ["Slab DFT in our DFT code, on the lowest flat and heaped clusters that a search with learned potentials and DFT found. Each semilocal method relaxed those, and any hybrid's or VASP's values are single points. A positive binding is a gain. One that breaks or much stretches a bond of the slab counts as reacted, and is used only where no other was found, or where most clusters react. A cluster is heaped if an atom sits on top of others, or stands over 1.2 Å above one and clearly further from the slab, so an upright one counts. Any other is called flat, and can be tilted, puckered or even three-dimensional. Either may be a saddle. This method missed our own marks against measurements. In r²SCAN+rVV10, dimers' binding on metals had a median error of 47% (0.09 eV; always guessing the measured median gives 34%), too strong in 6 of 14, with the right sign in 10 of 11 changes over 0.1 eV. Lone atoms' binding, nearly all on metals, had a median error of 26% (0.53 eV; always guessing the measured median gives 15%), too strong in 21 of 26, with the right sign in 48 of 62 changes over 0.1 eV. Whether the flat cluster of six is the lower gave the observed wetting in 50 of 59 pairs, and wrongly said 'wets' in 9 and 'does not wet' in 0, while guessing that metals alone are wetted gets 50. No nitride, silica or passivated face was among these. The search can miss a form's lowest cluster, and the slab, its mesh or a sheet's cell can be too small. A search of twice the effort from another seed, on 25 random pairs whose surface mostly stays intact, ended over 0.1 eV lower for 8 of 129 structures and as much higher for 1 (by at most 1.2 eV, or 11% of that one's binding against free atoms). It found 6 forms that the first hadn't, and missed 3. With a denser mesh (and a metal one layer thicker) or a wider sheet, the binding per atom of 12 clusters of four against free atoms moved by at most 0.09 eV (2%). Heaped less flat moved by at most 0.11 eV (10% of its mean size), but for one case whose new search missed the lowest heap, by 2.0 eV."], "members": [{"member": "2 atoms", "note": "Its heaped form reaches 2.0 Å deeper than the flat one, into the surface or a hollow of it, and so isn't a mound on top. A reacted structure lies 1.0 eV lower in r²SCAN+rVV10. Its own record lists doubts.", "r²SCAN+rVV10": 0.37, "PBEsol": 0.27, "rev-vdW-DF2": 0.35, "HSE06+D3(BJ)": 0.35}, {"member": "3 atoms", "note": "Its flat form's atoms differ in height by 1.4 Å, so that form isn't a level layer. A reacted structure lies 0.8 eV lower in r²SCAN+rVV10. Its own record lists doubts.", "r²SCAN+rVV10": 0.36, "PBEsol": 0.51, "rev-vdW-DF2": 0.26}, {"member": "4 atoms", "note": "Its flat form's atoms differ in height by 1.6 Å, so that form isn't a level layer. A reacted structure lies 1.2 eV lower in r²SCAN+rVV10. Its own record lists doubts.", "r²SCAN+rVV10": 0.18, "PBEsol": 0.02, "rev-vdW-DF2": 0.15, "HSE06+D3(BJ)": 0.18}, {"member": "5 atoms", "note": "Its heaped form reaches 1.2 Å deeper than the flat one, into the surface or a hollow of it, and so isn't a mound on top. A reacted structure lies 1.9 eV lower in r²SCAN+rVV10. Its own record lists doubts.", "r²SCAN+rVV10": 0.2, "PBEsol": 0.27, "rev-vdW-DF2": 0.04}, {"member": "6 atoms", "note": "Its flat form's atoms differ in height by 1.6 Å, so that form isn't a level layer. A reacted structure lies 2.3 eV lower in r²SCAN+rVV10. Its own record lists doubts.", "r²SCAN+rVV10": -0.23, "PBEsol": -0.05, "rev-vdW-DF2": -0.24, "HSE06+D3(BJ)": -0.23}], "agreement": {"margin": 0.05, "all methods": {"on_each_member's_sign": {"agree": 2, "disagree": 0, "too_close_to_tell": 3}, "on_each_pair's_order": {"agree": 7, "disagree": 2, "too_close_to_tell": 1}}, "PBEsol against r²SCAN+rVV10": {"on_each_member's_sign": {"agree": 3, "disagree": 0, "too_close_to_tell": 2}, "on_each_pair's_order": {"agree": 7, "disagree": 0, "too_close_to_tell": 3}, "mean_difference": 0.028, "mean_absolute_difference_as_percent_of_the_mean_size": 49.3, "mean_absolute_difference_in_changes_between_members_as_percent_of_their_mean_size": 67.4}, "rev-vdW-DF2 against r²SCAN+rVV10": {"on_each_member's_sign": {"agree": 4, "disagree": 0, "too_close_to_tell": 1}, "on_each_pair's_order": {"agree": 8, "disagree": 0, "too_close_to_tell": 2}, "mean_difference": -0.064, "mean_absolute_difference_as_percent_of_the_mean_size": 23.9, "mean_absolute_difference_in_changes_between_members_as_percent_of_their_mean_size": 27.5}, "HSE06+D3(BJ) against r²SCAN+rVV10": {"on_each_member's_sign": {"agree": 3, "disagree": 0}, "on_each_pair's_order": {"agree": 3, "disagree": 0}, "mean_difference": -0.00667, "mean_absolute_difference_as_percent_of_the_mean_size": 2.6, "mean_absolute_difference_in_changes_between_members_as_percent_of_their_mean_size": 3.3}}}, {"quantity": "binding of the last atom, against a lone adatom, in eV", "methods_and_checks": ["Slab DFT in our DFT code, on the lowest flat and heaped clusters that a search with learned potentials and DFT found. Each semilocal method relaxed those, and any hybrid's or VASP's values are single points. A positive binding is a gain. One that breaks or much stretches a bond of the slab counts as reacted, and is used only where no other was found, or where most clusters react. A cluster is heaped if an atom sits on top of others, or stands over 1.2 Å above one and clearly further from the slab, so an upright one counts. Any other is called flat, and can be tilted, puckered or even three-dimensional. Either may be a saddle. This method missed our own marks against measurements. In r²SCAN+rVV10, dimers' binding on metals had a median error of 47% (0.09 eV; always guessing the measured median gives 34%), too strong in 6 of 14, with the right sign in 10 of 11 changes over 0.1 eV. Lone atoms' binding, nearly all on metals, had a median error of 26% (0.53 eV; always guessing the measured median gives 15%), too strong in 21 of 26, with the right sign in 48 of 62 changes over 0.1 eV. Whether the flat cluster of six is the lower gave the observed wetting in 50 of 59 pairs, and wrongly said 'wets' in 9 and 'does not wet' in 0, while guessing that metals alone are wetted gets 50. No nitride, silica or passivated face was among these. The search can miss a form's lowest cluster, and the slab, its mesh or a sheet's cell can be too small. A search of twice the effort from another seed, on 25 random pairs whose surface mostly stays intact, ended over 0.1 eV lower for 8 of 129 structures and as much higher for 1 (by at most 1.2 eV, or 11% of that one's binding against free atoms). It found 6 forms that the first hadn't, and missed 3. With a denser mesh (and a metal one layer thicker) or a wider sheet, the binding per atom of 12 clusters of four against free atoms moved by at most 0.09 eV (2%). Heaped less flat moved by at most 0.11 eV (10% of its mean size), but for one case whose new search missed the lowest heap, by 2.0 eV."], "members": [{"member": "2 atoms", "note": "In r²SCAN+rVV10 the lone adatom has sunk into the surface, while 2 of the 2 atoms of the cluster that the energies use lie over 1.5 Å higher. So its bindings against lone adatoms include the cost of bringing those up, and don't say how atoms bind when they meet on top of the surface. Its heaped form reaches 2.0 Å deeper than the flat one, into the surface or a hollow of it, and so isn't a mound on top. A reacted structure lies 1.0 eV lower in r²SCAN+rVV10. Its own record lists doubts.", "r²SCAN+rVV10": 0.79, "PBEsol": 0.56, "rev-vdW-DF2": 0.88, "HSE06+D3(BJ)": 0.89}, {"member": "3 atoms", "note": "In r²SCAN+rVV10 the lone adatom has sunk into the surface, while 2 of the 3 atoms of the cluster that the energies use lie over 1.5 Å higher. So its bindings against lone adatoms include the cost of bringing those up, and don't say how atoms bind when they meet on top of the surface. Its flat form's atoms differ in height by 1.4 Å, so that form isn't a level layer. A reacted structure lies 0.8 eV lower in r²SCAN+rVV10. Its own record lists doubts.", "r²SCAN+rVV10": 0.7, "PBEsol": 0.67, "rev-vdW-DF2": 0.63}, {"member": "4 atoms", "note": "In r²SCAN+rVV10 the lone adatom has sunk into the surface, while 3 of the 4 atoms of the cluster that the energies use lie over 1.5 Å higher. So its bindings against lone adatoms include the cost of bringing those up, and don't say how atoms bind when they meet on top of the surface. Its flat form's atoms differ in height by 1.6 Å, so that form isn't a level layer. A reacted structure lies 1.2 eV lower in r²SCAN+rVV10. Its own record lists doubts.", "r²SCAN+rVV10": 0.89, "PBEsol": 0.65, "rev-vdW-DF2": 0.92}, {"member": "5 atoms", "note": "In r²SCAN+rVV10 the lone adatom has sunk into the surface, while 5 of the 5 atoms of the cluster that the energies use lie over 1.5 Å higher. So its bindings against lone adatoms include the cost of bringing those up, and don't say how atoms bind when they meet on top of the surface. Its heaped form reaches 1.2 Å deeper than the flat one, into the surface or a hollow of it, and so isn't a mound on top. A reacted structure lies 1.9 eV lower in r²SCAN+rVV10. Its own record lists doubts.", "r²SCAN+rVV10": 1.01, "PBEsol": 0.84, "rev-vdW-DF2": 0.91}, {"member": "6 atoms", "note": "In r²SCAN+rVV10 the lone adatom has sunk into the surface, while 4 of the 6 atoms of the cluster that the energies use lie over 1.5 Å higher. So its bindings against lone adatoms include the cost of bringing those up, and don't say how atoms bind when they meet on top of the surface. Its flat form's atoms differ in height by 1.6 Å, so that form isn't a level layer. A reacted structure lies 2.3 eV lower in r²SCAN+rVV10. Its own record lists doubts.", "r²SCAN+rVV10": 0.85, "PBEsol": 0.57, "rev-vdW-DF2": 0.97}], "agreement": {"margin": 0.05, "all methods": {"on_each_member's_sign": {"agree": 5, "disagree": 0}, "on_each_pair's_order": {"agree": 1, "disagree": 3, "too_close_to_tell": 6}}, "PBEsol against r²SCAN+rVV10": {"on_each_member's_sign": {"agree": 5, "disagree": 0}, "on_each_pair's_order": {"agree": 5, "disagree": 2, "too_close_to_tell": 3}, "mean_difference": -0.19, "mean_absolute_difference_as_percent_of_the_mean_size": 22.4, "mean_absolute_difference_in_changes_between_members_as_percent_of_their_mean_size": 79.2}, "rev-vdW-DF2 against r²SCAN+rVV10": {"on_each_member's_sign": {"agree": 5, "disagree": 0}, "on_each_pair's_order": {"agree": 5, "disagree": 1, "too_close_to_tell": 4}, "mean_difference": 0.014, "mean_absolute_difference_as_percent_of_the_mean_size": 9.7, "mean_absolute_difference_in_changes_between_members_as_percent_of_their_mean_size": 83.3}}}, {"quantity": "energy per atom over the bulk metal, in eV", "methods_and_checks": ["Slab DFT in our DFT code, on the lowest flat and heaped clusters that a search with learned potentials and DFT found. Each semilocal method relaxed those, and any hybrid's or VASP's values are single points. A positive binding is a gain. One that breaks or much stretches a bond of the slab counts as reacted, and is used only where no other was found, or where most clusters react. A cluster is heaped if an atom sits on top of others, or stands over 1.2 Å above one and clearly further from the slab, so an upright one counts. Any other is called flat, and can be tilted, puckered or even three-dimensional. Either may be a saddle. This method missed our own marks against measurements. In r²SCAN+rVV10, dimers' binding on metals had a median error of 47% (0.09 eV; always guessing the measured median gives 34%), too strong in 6 of 14, with the right sign in 10 of 11 changes over 0.1 eV. Lone atoms' binding, nearly all on metals, had a median error of 26% (0.53 eV; always guessing the measured median gives 15%), too strong in 21 of 26, with the right sign in 48 of 62 changes over 0.1 eV. Whether the flat cluster of six is the lower gave the observed wetting in 50 of 59 pairs, and wrongly said 'wets' in 9 and 'does not wet' in 0, while guessing that metals alone are wetted gets 50. No nitride, silica or passivated face was among these. The search can miss a form's lowest cluster, and the slab, its mesh or a sheet's cell can be too small. A search of twice the effort from another seed, on 25 random pairs whose surface mostly stays intact, ended over 0.1 eV lower for 8 of 129 structures and as much higher for 1 (by at most 1.2 eV, or 11% of that one's binding against free atoms). It found 6 forms that the first hadn't, and missed 3. With a denser mesh (and a metal one layer thicker) or a wider sheet, the binding per atom of 12 clusters of four against free atoms moved by at most 0.09 eV (2%). Heaped less flat moved by at most 0.11 eV (10% of its mean size), but for one case whose new search missed the lowest heap, by 2.0 eV."], "members": [{"member": "2 atoms", "note": "Its heaped form reaches 2.0 Å deeper than the flat one, into the surface or a hollow of it, and so isn't a mound on top. A reacted structure lies 1.0 eV lower in r²SCAN+rVV10. Its own record lists doubts.", "r²SCAN+rVV10": 1.6, "PBEsol": 1.4, "rev-vdW-DF2": 1.41}, {"member": "3 atoms", "note": "Its flat form's atoms differ in height by 1.4 Å, so that form isn't a level layer. A reacted structure lies 0.8 eV lower in r²SCAN+rVV10. Its own record lists doubts.", "r²SCAN+rVV10": 1.5, "PBEsol": 1.27, "rev-vdW-DF2": 1.35}, {"member": "4 atoms", "note": "Its flat form's atoms differ in height by 1.6 Å, so that form isn't a level layer. A reacted structure lies 1.2 eV lower in r²SCAN+rVV10. Its own record lists doubts.", "r²SCAN+rVV10": 1.4, "PBEsol": 1.21, "rev-vdW-DF2": 1.25}, {"member": "5 atoms", "note": "Its heaped form reaches 1.2 Å deeper than the flat one, into the surface or a hollow of it, and so isn't a mound on top. A reacted structure lies 1.9 eV lower in r²SCAN+rVV10. Its own record lists doubts.", "r²SCAN+rVV10": 1.32, "PBEsol": 1.14, "rev-vdW-DF2": 1.19}, {"member": "6 atoms", "note": "Its flat form's atoms differ in height by 1.6 Å, so that form isn't a level layer. A reacted structure lies 2.3 eV lower in r²SCAN+rVV10. Its own record lists doubts.", "r²SCAN+rVV10": 1.29, "PBEsol": 1.13, "rev-vdW-DF2": 1.14}], "agreement": {"margin": 0.04, "all methods": {"on_each_member's_sign": {"agree": 5, "disagree": 0}, "on_each_pair's_order": {"agree": 9, "disagree": 0, "too_close_to_tell": 1}}, "PBEsol against r²SCAN+rVV10": {"on_each_member's_sign": {"agree": 5, "disagree": 0}, "on_each_pair's_order": {"agree": 9, "disagree": 0, "too_close_to_tell": 1}, "mean_difference": -0.192, "mean_absolute_difference_as_percent_of_the_mean_size": 13.5, "mean_absolute_difference_in_changes_between_members_as_percent_of_their_mean_size": 20.0}, "rev-vdW-DF2 against r²SCAN+rVV10": {"on_each_member's_sign": {"agree": 5, "disagree": 0}, "on_each_pair's_order": {"agree": 9, "disagree": 0, "too_close_to_tell": 1}, "mean_difference": -0.154, "mean_absolute_difference_as_percent_of_the_mean_size": 10.8, "mean_absolute_difference_in_changes_between_members_as_percent_of_their_mean_size": 15.0}}}]}